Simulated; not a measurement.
{"material": "Imma SiB₃(100) on F-43m YNiSb(100)", "family": "junctions of semiconductors and insulators", "design": {"substrate": "YNiSb", "film": "SiB3", "fit": 1}, "method": "One abrupt interface between two stoichiometric slabs in vacuum, at 0 K, with the film strained to the substrate. Indices are on the axes of each space group's standard setting. Each crystal was relaxed beforehand in r²SCAN+rVV10 in VASP. The learned potential PET-MAD ranked its faces and endings, and with D3 chose the arrangement, and but for magnetic metals and some other magnets set the film's thinning and inner displacements and each slab's far face, which DFT holds as they are. r²SCAN+rVV10 in our DFT code (PAW, 480 eV, dipole correction) relaxed up to 6 Å on each side of the interface, and the same atoms of each slab alone, for up to three pairs of endings. The values are those of the pair with the highest work of separation less the cost of its two cuts, which is the potential's less what the bare slabs gain in DFT. Band edges are those of the unstrained bulk crystals in HSE06, plus any spin–orbit shift from r²SCAN in VASP, lined up by the atoms' potentials in each slab's middle, and followed to the interface along any field there.", "check_against_measurements": {"summary": "The valence offsets were compared with published measurements on 103 pairs, whatever face was measured, and the conduction offsets on 40, many of them derived from measured gaps. They were 0.91 and 0.93 eV off (root mean square). Half of the valence offsets were within 0.38 eV, but 19 missed by over 1 eV, and the worst by 3.9 eV. Sorted afterwards, those with a face that is said to be made neutral by a partly filled plane, or with a warning of a field, did no better than predicting no change, and those with a gap of over 6 eV were about 1.2 eV off. The work and the dipole are unchecked. About a fifth of the library was added after this comparison: most of its magnets, ordered alloys and semimetals, every crystal of over 24 atoms, and those with Pr, Nd or a noble gas.", "properties": {"valence offset": {"bar": "missed, with a mean error in a change of 0.92 eV, against a bar of 0.35 and 1.76 for predicting no change", "least_change_taken_as_resolved": "0.95 eV"}, "conduction offset": {"bar": "missed, with a mean error in a change of 0.70 eV, against a bar of 0.35 and 1.42 for predicting no change", "least_change_taken_as_resolved": "0.95 eV"}}}, "known_limit": "Our DFT code often warns that a k-mesh, which is shifted off Γ, lacks the crystal's symmetry. For 107 bulk crystals with that warning, the HSE06 gaps were within 0.1 eV of VASP's. Its effect on the slabs is untested.", "warnings": ["Only those faces of SiB₃ that have small cells were tried, so it may have one of lower energy.", "Nothing tests how far the two crystals would react in time, or whether this interface could be grown. Other faces, endings or oxygen contents can give very different values."], "caution": "Some of these results are doubtful; see the notes after them.", "substrate": {"formula": "YNiSb", "space_group": "F-43m", "lattice_lengths_A": [6.312, 6.312, 6.312], "face": "(100)", "cells_in_the_ending": 2, "outer_planes_before_relaxing": "Ni, Y₂Sb₂ at 1.6 Å", "on_the_relaxed_bare_face": "each element's outermost atom lies at a depth of 0.0 Å for Ni, 1.1 Å for Sb and 1.1 Å for Y", "hse06_gap_eV": 0.4, "r2scan_rvv10_gap_without_spin_orbit_coupling_eV": 0.4, "spin_orbit_coupling_included": true, "bare_ionisation_energy_eV": 3.81, "bare_electron_affinity_eV": 3.41}, "film": {"formula": "SiB3", "space_group": "Imma", "lattice_lengths_A": [8.352, 12.542, 6.2], "face": "(100)", "cells_in_the_ending": 1, "outer_planes_before_relaxing": "Si₂, B₄ at 0.5 Å, B₄ at 1.0 Å, Si₄B₈ at 1.9 Å", "on_the_relaxed_bare_face": "each element's outermost atom lies at a depth of 0.0 Å for Si and 0.6 Å for B", "note": "The lattice lengths are the unstrained crystal's, and the bare levels the strained film's.", "hse06_gap_eV": 2.19, "r2scan_rvv10_gap_without_spin_orbit_coupling_eV": 1.53, "spin_orbit_coupling_included": false, "bare_ionisation_energy_eV": 6.5, "bare_electron_affinity_eV": 4.31}, "fit": "1 cell of SiB₃(100) on 4 of YNiSb(100), with [001] along [001], in 79.7 Å² and 276 atoms; the film is strained by +1.8% and +0.7% in the plane and −0.5% along its normal", "values": {"valence_offset_eV": -1.17, "conduction_offset_eV": 0.62, "work_of_separation_J_per_m2": 2.73, "shortest_distance_across_A": 2.25, "interface_dipole_eV": 1.52, "alignment": "straddling (type I), with the lower conduction edge in YNiSb and the higher valence edge in YNiSb"}, "standard_errors": {}, "definitions": {"valence_offset_eV": "The film's valence edge less the substrate's.", "conduction_offset_eV": "The film's conduction edge less the substrate's.", "work_of_separation_J_per_m2": "The energy to part the interface into two relaxed slabs, with the film still strained.", "shortest_distance_across_A": "The shortest distance between an atom of the substrate and one of the film.", "interface_dipole_eV": "How far joining raises the film's levels against the substrate's, from where a common vacuum level puts them."}, "search": ["the learned potential PET-MAD, with D3's dispersion, relaxed 32 placings of 2 pairs of endings, and has a work of separation of 2.86 J/m² for this one", "YNiSb(100) is made neutral by a partly filled outer plane, and ends, before relaxing and in 2 cells of its face, in Ni, Y₂Sb₂ at 1.6 Å", "SiB₃ ends, before relaxing and in one cell of its face, in Si₂, B₄ at 0.5 Å, B₄ at 1.0 Å, Si₄B₈ at 1.9 Å"], "other_endings": ["in the same DFT with SiB₃ ending in Si, Si at 0.3 Å, B₄ at 0.8 Å, B₄ at 1.3 Å (the cut goes through a plane of Si₂, and leaves it partly filled, with Si), which ranks 0.86 J/m² behind: valence offset −1.21 eV, conduction offset +0.58 eV, dipole +1.13 eV and work of separation 1.96 J/m², with a bare ionisation energy of 6.15 eV for SiB₃ and B–Ni nearest across (its joined cell's furthest atom, of Y, moved 0.39 Å; less sure, for a field in a slab and next to no gap in the joined cell)"], "bonding": "shortest distance across 2.25 Å (Si–Ni, the film's atom first); contacts within 1.17 times their covalent radii and 0.7 Å of both atoms' shortest: Si–Ni 7.5 per nm² at 2.25–2.29 Å, B–Y 12.5 per nm² at 2.50–3.08 Å, Si–Sb 2.5 per nm² at 2.70–2.71 Å, Si–Y 2.5 per nm² at 2.86–2.87 Å", "structure": {"cell_A": [[4.463, 4.463, 0.0], [-8.927, 8.927, 0.0], [0.0, 0.0, 60.48]], "symbols": "Ni Y Sb Y Sb Ni Ni Y Sb Y Sb Ni Ni Y Sb Y Sb Ni Ni Y Sb Y Sb Ni Ni Y Sb Y Sb Ni Ni Y Sb Y Sb Ni Ni Y Sb Y Sb Ni Ni Y Sb Y Sb Ni Ni Y Sb Y Sb Ni Ni Y Sb Y Sb Ni Ni Y Sb Y Sb Ni Ni Y Sb Y Sb Ni Ni Y Sb Y Sb Ni Ni Y Sb Y Sb Ni Si Si B B B B B B B B Si Si Si Si B B B B B B B B B B B B B B B B Si Si Si Si B B B B B B B B Si Si Si Si B B B B B B B B B B B B B B B B Si Si Si Si B B B B B B B B Si Si Si Si B B B B B B B B B B B B B B B B Si Si Si Si B B B B B B B B Si Si Si Si B B B B B B B B B B B B B B B B Si Si Si Si B B B B B B B B Si Si Si Si B B B B B B B B B B B B B B B B Si Si Si Si B B B B B B B B Si Si Si Si B B B B B B B B B B B B B B B B Si Si", "substrate_atoms": 84, "positions_from_the_learned_potential_A": [[-2.23, 4.47, 7.19], [4.38, 4.47, 8.37], [-2.23, 2.24, 8.32], [0.08, 4.47, 8.37], [-6.7, 11.15, 8.32], [0.0, 6.7, 9.94], [-0.0, 2.23, 9.94], [-2.23, 6.69, 11.5], [0.01, 4.46, 11.5], [-2.23, 2.24, 11.5], [4.45, 4.46, 11.5], [-2.23, 4.46, 13.07], [2.23, 4.46, 13.07], [-8.93, 8.93, 14.64], [-2.23, 2.23, 14.64], [0.0, 4.46, 14.64], [-2.23, 6.69, 14.64], [-0.0, 6.69, 16.22], [-0.0, 2.23, 16.22], [-6.69, 11.16, 17.8], [0.0, 4.46, 17.8], [-2.23, 2.23, 17.8], [0.0, 0.0, 17.8], [-2.23, 4.46, 19.38], [2.23, 4.46, 19.38], [-8.93, 8.93, 20.96], [-2.23, 2.23, 20.96], [0.0, 4.46, 20.96], [-2.23, 6.69, 20.96], [0.0, 6.69, 22.54], [0.0, 2.23, 22.54], [2.23, 2.26, 24.05], [-0.03, 4.47, 24.11], [2.23, 6.67, 24.11], [-8.9, 8.92, 24.15], [-2.26, 4.44, 25.67], [2.27, 4.46, 25.65], [-4.55, 13.24, 27.46], [-2.01, 2.42, 27.32], [0.07, 4.77, 27.25], [2.07, 2.12, 27.09], [0.17, 2.35, 28.72], [-6.69, 8.93, 7.19], [-0.09, 8.93, 8.37], [-6.7, 6.71, 8.32], [-4.38, 8.93, 8.37], [-2.23, 6.69, 8.32], [-4.46, 11.16, 9.94], [-4.46, 6.7, 9.94], [-6.69, 11.15, 11.5], [-4.46, 8.93, 11.5], [-6.7, 6.7, 11.5], [-0.01, 8.93, 11.5], [-6.69, 8.93, 13.07], [-2.23, 8.93, 13.07], [-4.46, 4.46, 14.64], [-6.69, 6.69, 14.64], [-4.46, 8.93, 14.64], [-6.69, 11.16, 14.64], [-4.46, 11.16, 16.22], [-4.46, 6.69, 16.22], [-2.23, 6.69, 17.8], [-4.46, 8.93, 17.8], [-2.23, 11.16, 17.8], [-4.46, 4.46, 17.8], [-6.69, 8.93, 19.38], [-2.23, 8.93, 19.38], [-4.46, 4.46, 20.96], [-6.69, 6.69, 20.96], [-4.46, 8.93, 20.96], [-6.69, 11.16, 20.96], [-4.46, 11.16, 22.54], [-4.46, 6.69, 22.54], [-2.23, 6.72, 24.06], [-4.49, 8.94, 24.11], [-2.23, 11.14, 24.11], [-4.44, 4.46, 24.16], [-6.72, 8.9, 25.67], [-2.18, 8.93, 25.66], [-0.07, 8.78, 27.47], [-6.47, 6.89, 27.32], [-4.39, 9.24, 27.25], [-2.38, 6.58, 27.1], [-4.28, 6.83, 28.73], [-4.98, 6.0, 53.27], [0.66, 2.72, 53.29], [-1.63, 4.97, 52.8], [-7.23, 8.31, 52.8], [-2.68, 3.76, 52.8], [-6.01, 9.35, 52.8], [-3.26, 5.34, 52.41], [-7.59, 9.94, 52.41], [-1.05, 3.39, 52.41], [-5.65, 7.72, 52.41], [1.48, 5.17, 51.5], [-1.32, 8.03, 51.49], [3.11, 3.54, 51.49], [-2.96, 9.66, 51.5], [-0.5, 4.82, 51.51], [-3.81, 3.9, 51.51], [-6.16, 10.48, 51.51], [-7.08, 7.17, 51.51], [-2.44, 2.63, 51.53], [-1.87, 6.1, 51.53], [-8.35, 8.55, 51.53], [-4.88, 9.11, 51.53], [-1.11, 3.38, 50.58], [-5.63, 7.79, 50.58], [-3.19, 5.34, 50.58], [-7.59, 9.87, 50.58], [-2.81, 3.64, 50.07], [-5.89, 9.48, 50.07], [-1.5, 5.08, 50.07], [-7.34, 8.17, 50.07], [0.37, 2.42, 49.54], [-4.67, 6.31, 49.54], [2.01, 4.06, 49.25], [-1.85, 9.13, 49.25], [-3.72, 11.77, 48.83], [-0.63, 5.93, 48.83], [-5.05, 10.35, 48.83], [0.79, 7.26, 48.83], [-5.4, 12.04, 48.28], [-0.9, 7.62, 48.28], [-3.36, 10.08, 48.28], [1.06, 5.57, 48.28], [-5.25, 7.47, 47.37], [0.94, 1.26, 47.36], [-3.5, 5.75, 47.36], [-0.81, 2.98, 47.37], [-2.76, 11.47, 47.37], [-6.0, 10.65, 47.37], [0.49, 8.23, 47.37], [-0.33, 4.96, 47.37], [-4.7, 9.39, 47.37], [-4.07, 12.72, 47.37], [-1.57, 6.28, 47.37], [1.73, 6.92, 47.37], [-3.36, 10.07, 46.44], [1.06, 5.57, 46.44], [-5.4, 12.05, 46.44], [-0.9, 7.62, 46.44], [-5.05, 10.35, 45.91], [0.79, 7.27, 45.9], [-3.71, 11.77, 45.9], [-0.63, 5.92, 45.9], [-1.85, 9.12, 45.44], [2.02, 4.07, 45.44], [-4.67, 6.31, 45.14], [0.38, 2.42, 45.14], [-1.48, 5.07, 44.67], [-7.32, 8.16, 44.67], [-2.82, 3.66, 44.67], [-5.9, 9.5, 44.67], [-3.17, 5.35, 44.14], [-7.59, 9.85, 44.13], [-1.13, 3.38, 44.14], [-5.63, 7.81, 44.14], [1.45, 5.23, 43.21], [-1.29, 7.96, 43.2], [3.19, 3.52, 43.21], [-3.04, 9.68, 43.21], [-0.53, 4.77, 43.21], [-3.77, 3.96, 43.21], [-6.2, 10.46, 43.21], [-7.02, 7.2, 43.21], [-2.47, 2.7, 43.21], [-1.83, 6.03, 43.21], [-8.27, 8.51, 43.21], [-4.96, 9.15, 43.21], [-1.13, 3.38, 42.28], [-5.63, 7.81, 42.28], [-3.17, 5.35, 42.29], [-7.6, 9.85, 42.29], [-2.82, 3.66, 41.75], [-5.91, 9.5, 41.75], [-1.48, 5.07, 41.75], [-7.32, 8.16, 41.75], [0.38, 2.42, 41.28], [-4.68, 6.3, 41.28], [2.02, 4.07, 40.98], [-1.85, 9.12, 40.98], [-3.71, 11.77, 40.52], [-0.63, 5.92, 40.52], [-5.05, 10.35, 40.52], [0.79, 7.27, 40.52], [-5.4, 12.04, 39.98], [-0.9, 7.61, 39.98], [-3.36, 10.07, 39.98], [1.06, 5.57, 39.98], [-5.25, 7.47, 39.05], [0.94, 1.26, 39.05], [-3.5, 5.75, 39.05], [-0.81, 2.98, 39.06], [-2.76, 11.47, 39.05], [-6.0, 10.65, 39.05], [0.49, 8.23, 39.05], [-0.33, 4.96, 39.05], [-4.7, 9.39, 39.05], [-4.07, 12.72, 39.05], [-1.57, 6.28, 39.05], [1.73, 6.92, 39.05], [-3.36, 10.07, 38.13], [1.06, 5.57, 38.13], [-5.4, 12.05, 38.13], [-0.9, 7.62, 38.13], [-5.05, 10.35, 37.59], [0.79, 7.27, 37.59], [-3.71, 11.77, 37.59], [-0.63, 5.92, 37.59], [-1.85, 9.12, 37.12], [2.02, 4.07, 37.13], [-4.67, 6.31, 36.83], [0.38, 2.42, 36.83], [-1.48, 5.07, 36.36], [-7.32, 8.16, 36.36], [-2.82, 3.66, 36.36], [-5.9, 9.5, 36.36], [-3.17, 5.35, 35.82], [-7.59, 9.85, 35.82], [-1.13, 3.38, 35.83], [-5.63, 7.81, 35.83], [1.45, 5.23, 34.9], [-1.29, 7.96, 34.89], [3.19, 3.52, 34.89], [-3.04, 9.68, 34.9], [-0.53, 4.77, 34.9], [-3.77, 3.96, 34.9], [-6.2, 10.46, 34.9], [-7.02, 7.2, 34.9], [-2.47, 2.7, 34.9], [-1.83, 6.03, 34.9], [-8.27, 8.51, 34.9], [-4.96, 9.15, 34.9], [-1.12, 3.37, 33.98], [-5.62, 7.8, 33.98], [-3.18, 5.35, 33.98], [-7.6, 9.85, 33.98], [-2.81, 3.66, 33.44], [-5.92, 9.5, 33.45], [-1.49, 5.07, 33.45], [-7.3, 8.16, 33.44], [0.37, 2.4, 32.94], [-4.65, 6.32, 32.94], [2.01, 4.07, 32.71], [-1.84, 9.14, 32.71], [-3.69, 11.76, 32.22], [-0.64, 5.94, 32.25], [-5.07, 10.39, 32.26], [0.79, 7.26, 32.21], [-5.37, 12.08, 31.72], [-0.88, 7.64, 31.71], [-3.4, 10.04, 31.74], [1.02, 5.55, 31.73], [-5.3, 7.46, 30.66], [0.94, 1.29, 30.63], [-3.53, 5.76, 30.62], [-0.84, 2.98, 30.66], [-2.77, 11.39, 30.75], [-6.04, 10.67, 30.81], [0.53, 8.22, 30.71], [-0.42, 4.95, 30.83], [-4.82, 9.39, 30.85], [-3.99, 12.71, 30.73], [-1.6, 6.27, 30.81], [1.72, 6.87, 30.76], [-3.45, 9.97, 29.95], [0.98, 5.48, 29.94], [-5.38, 12.06, 29.92], [-0.89, 7.62, 29.92], [-5.06, 10.42, 29.41], [0.74, 7.07, 29.31], [-3.75, 11.55, 29.31], [-0.62, 5.99, 29.39], [-2.64, 8.27, 29.31], [1.8, 3.78, 29.3]], "relaxed_positions_A": [[-2.23, 4.47, 7.19], [4.38, 4.47, 8.37], [-2.23, 2.24, 8.32], [0.08, 4.47, 8.37], [-6.7, 11.15, 8.32], [0.0, 6.7, 9.94], [-0.0, 2.23, 9.94], [-2.23, 6.69, 11.5], [0.01, 4.46, 11.5], [-2.23, 2.24, 11.5], [4.45, 4.46, 11.5], [-2.23, 4.46, 13.07], [2.23, 4.46, 13.07], [-8.93, 8.93, 14.64], [-2.23, 2.23, 14.64], [0.0, 4.46, 14.64], [-2.23, 6.69, 14.64], [0.0, 6.69, 16.22], [0.0, 2.23, 16.22], [-6.69, 11.16, 17.8], [0.0, 4.46, 17.8], [-2.23, 2.23, 17.8], [0.0, 0.0, 17.8], [-2.23, 4.46, 19.38], [2.23, 4.46, 19.38], [-8.93, 8.93, 20.96], [-2.23, 2.23, 20.96], [0.0, 4.46, 20.96], [-2.23, 6.69, 20.96], [0.0, 6.69, 22.54], [0.0, 2.23, 22.54], [2.23, 2.27, 24.05], [-0.01, 4.5, 24.12], [2.22, 6.72, 24.11], [-8.93, 8.95, 24.17], [-2.25, 4.44, 25.68], [2.27, 4.54, 25.67], [-4.53, 13.21, 27.51], [-1.98, 2.4, 27.31], [0.04, 4.82, 27.3], [2.02, 2.22, 27.01], [0.16, 2.3, 28.75], [-6.69, 8.93, 7.19], [-0.09, 8.93, 8.37], [-6.7, 6.71, 8.32], [-4.38, 8.93, 8.37], [-2.23, 6.69, 8.32], [-4.46, 11.16, 9.94], [-4.46, 6.7, 9.94], [-6.69, 11.15, 11.5], [-4.46, 8.93, 11.5], [-6.7, 6.7, 11.5], [-0.01, 8.93, 11.5], [-6.69, 8.93, 13.07], [-2.23, 8.93, 13.07], [-4.46, 4.46, 14.64], [-6.69, 6.69, 14.64], [-4.46, 8.93, 14.64], [-6.69, 11.16, 14.64], [-4.46, 11.16, 16.22], [-4.46, 6.69, 16.22], [-2.23, 6.69, 17.8], [-4.46, 8.93, 17.8], [-2.23, 11.16, 17.8], [-4.46, 4.46, 17.8], [-6.69, 8.93, 19.38], [-2.23, 8.93, 19.38], [-4.46, 4.46, 20.96], [-6.69, 6.69, 20.96], [-4.46, 8.93, 20.96], [-6.69, 11.16, 20.96], [-4.46, 11.16, 22.54], [-4.46, 6.69, 22.54], [-2.23, 6.73, 24.05], [-4.47, 8.96, 24.12], [-2.24, 11.18, 24.11], [-4.46, 4.49, 24.17], [-6.71, 8.9, 25.67], [-2.19, 8.99, 25.69], [-0.05, 8.76, 27.51], [-6.43, 6.87, 27.31], [-4.42, 9.3, 27.3], [-2.44, 6.68, 27.02], [-4.29, 6.78, 28.75], [-4.97, 5.94, 53.35], [0.67, 2.66, 53.38], [-1.62, 4.91, 52.88], [-7.22, 8.25, 52.88], [-2.67, 3.7, 52.88], [-6.0, 9.29, 52.88], [-3.25, 5.28, 52.49], [-7.58, 9.88, 52.49], [-1.04, 3.33, 52.49], [-5.64, 7.66, 52.49], [1.49, 5.11, 51.58], [-1.31, 7.97, 51.58], [3.12, 3.48, 51.58], [-2.95, 9.6, 51.58], [-0.49, 4.76, 51.6], [-3.8, 3.85, 51.59], [-6.15, 10.42, 51.59], [-7.07, 7.11, 51.6], [-2.43, 2.57, 51.61], [-1.86, 6.04, 51.62], [-8.34, 8.49, 51.61], [-4.87, 9.05, 51.62], [-1.1, 3.32, 50.66], [-5.62, 7.73, 50.66], [-3.18, 5.28, 50.66], [-7.58, 9.81, 50.66], [-2.8, 3.58, 50.16], [-5.88, 9.42, 50.15], [-1.49, 5.03, 50.15], [-7.33, 8.11, 50.15], [0.38, 2.36, 49.62], [-4.66, 6.25, 49.62], [2.02, 4.0, 49.33], [-1.84, 9.07, 49.33], [-3.71, 11.71, 48.91], [-0.62, 5.87, 48.91], [-5.04, 10.29, 48.91], [0.8, 7.2, 48.91], [-5.39, 11.98, 48.36], [-0.89, 7.56, 48.37], [-3.35, 10.02, 48.37], [1.07, 5.51, 48.36], [-5.24, 7.41, 47.45], [0.95, 1.21, 47.44], [-3.49, 5.69, 47.44], [-0.8, 2.92, 47.45], [-2.75, 11.41, 47.45], [-5.99, 10.59, 47.45], [0.5, 8.17, 47.45], [-0.32, 4.91, 47.45], [-4.69, 9.33, 47.45], [-4.06, 12.66, 47.45], [-1.56, 6.22, 47.45], [1.74, 6.86, 47.45], [-3.35, 10.01, 46.52], [1.07, 5.51, 46.52], [-5.39, 11.99, 46.52], [-0.89, 7.56, 46.52], [-5.04, 10.29, 45.99], [0.8, 7.21, 45.99], [-3.7, 11.71, 45.99], [-0.62, 5.86, 45.99], [-1.84, 9.06, 45.52], [2.03, 4.01, 45.52], [-4.66, 6.25, 45.22], [0.39, 2.36, 45.22], [-1.47, 5.01, 44.75], [-7.31, 8.1, 44.76], [-2.81, 3.6, 44.75], [-5.89, 9.44, 44.75], [-3.16, 5.29, 44.22], [-7.58, 9.79, 44.22], [-1.12, 3.32, 44.22], [-5.62, 7.75, 44.22], [1.46, 5.17, 43.29], [-1.28, 7.9, 43.29], [3.2, 3.46, 43.29], [-3.03, 9.62, 43.3], [-0.52, 4.71, 43.29], [-3.76, 3.9, 43.29], [-6.19, 10.4, 43.29], [-7.01, 7.14, 43.29], [-2.46, 2.64, 43.29], [-1.82, 5.97, 43.29], [-8.26, 8.45, 43.29], [-4.95, 9.09, 43.29], [-1.12, 3.32, 42.36], [-5.62, 7.75, 42.36], [-3.16, 5.29, 42.37], [-7.59, 9.79, 42.37], [-2.81, 3.6, 41.83], [-5.9, 9.44, 41.83], [-1.47, 5.01, 41.83], [-7.31, 8.1, 41.83], [0.39, 2.36, 41.36], [-4.67, 6.24, 41.37], [2.03, 4.01, 41.07], [-1.84, 9.06, 41.06], [-3.7, 11.71, 40.6], [-0.62, 5.87, 40.6], [-5.04, 10.29, 40.6], [0.8, 7.21, 40.6], [-5.39, 11.99, 40.06], [-0.89, 7.56, 40.06], [-3.35, 10.01, 40.07], [1.07, 5.52, 40.06], [-5.24, 7.41, 39.14], [0.95, 1.21, 39.13], [-3.49, 5.69, 39.13], [-0.8, 2.92, 39.14], [-2.75, 11.41, 39.14], [-5.99, 10.59, 39.14], [0.5, 8.17, 39.14], [-0.32, 4.91, 39.14], [-4.69, 9.33, 39.14], [-4.06, 12.66, 39.14], [-1.56, 6.22, 39.14], [1.74, 6.86, 39.14], [-3.35, 10.01, 38.21], [1.07, 5.51, 38.21], [-5.39, 11.99, 38.21], [-0.89, 7.56, 38.21], [-5.04, 10.29, 37.68], [0.8, 7.21, 37.67], [-3.7, 11.71, 37.67], [-0.62, 5.86, 37.68], [-1.84, 9.06, 37.21], [2.03, 4.01, 37.21], [-4.66, 6.25, 36.91], [0.39, 2.36, 36.91], [-1.47, 5.01, 36.44], [-7.31, 8.1, 36.44], [-2.81, 3.6, 36.44], [-5.89, 9.44, 36.44], [-3.16, 5.29, 35.91], [-7.58, 9.79, 35.9], [-1.12, 3.32, 35.91], [-5.62, 7.75, 35.91], [1.46, 5.17, 34.98], [-1.28, 7.9, 34.98], [3.2, 3.46, 34.98], [-3.03, 9.62, 34.98], [-0.52, 4.71, 34.98], [-3.76, 3.9, 34.98], [-6.19, 10.4, 34.98], [-7.01, 7.14, 34.98], [-2.46, 2.64, 34.98], [-1.82, 5.97, 34.98], [-8.26, 8.45, 34.98], [-4.95, 9.09, 34.98], [-1.11, 3.31, 34.05], [-5.61, 7.74, 34.05], [-3.17, 5.3, 34.05], [-7.6, 9.8, 34.05], [-2.8, 3.6, 33.51], [-5.91, 9.45, 33.53], [-1.48, 5.02, 33.53], [-7.29, 8.1, 33.51], [0.36, 2.33, 33.0], [-4.63, 6.27, 33.0], [2.02, 3.99, 32.78], [-1.81, 9.08, 32.77], [-3.67, 11.71, 32.27], [-0.63, 5.87, 32.31], [-5.06, 10.31, 32.32], [0.82, 7.21, 32.26], [-5.36, 12.01, 31.77], [-0.87, 7.57, 31.77], [-3.37, 9.98, 31.8], [1.06, 5.49, 31.79], [-5.25, 7.38, 30.7], [0.94, 1.21, 30.62], [-3.53, 5.68, 30.61], [-0.8, 2.9, 30.71], [-2.73, 11.34, 30.8], [-6.04, 10.59, 30.88], [0.53, 8.16, 30.77], [-0.38, 4.87, 30.89], [-4.79, 9.31, 30.92], [-3.98, 12.64, 30.78], [-1.6, 6.19, 30.87], [1.75, 6.82, 30.8], [-3.42, 9.91, 30.0], [1.01, 5.42, 29.99], [-5.38, 11.97, 29.98], [-0.89, 7.53, 29.97], [-5.04, 10.33, 29.49], [0.72, 7.0, 29.36], [-3.76, 11.48, 29.37], [-0.59, 5.89, 29.48], [-2.61, 8.22, 29.25], [1.84, 3.73, 29.24]], "largest_force_eV_per_A": 0.037}, "notes_on_the_results": {"warnings": ["The slab of YNiSb carries a field, by which its levels are put 0.15 eV higher at the interface than in its middle. The values are less sure for that.", "YNiSb's bare levels, and so the dipole, are those of its partly filled plane, and may be far from a real surface's. So may the line-up, where the crystals hardly bond.", "The slab of SiB₃ carries a field, by which its levels are put 0.20 eV higher at the interface than in its middle. The values are less sure for that.", "Alone, the slab of SiB₃ has states deep in its gap, as a face that isn't fully reconstructed does. Its bare levels, the dipole and the work may therefore be far from a real surface's, and so may the line-up where the crystals hardly bond.", "The joined cell has next to no gap in r²SCAN, so the offsets depend on how the states there are filled."]}, "run_times": ["structure search with the learned potential PET-MAD and D3 (276 atoms): 937 s on 16 vCPUs (AMD EPYC).", "r²SCAN+rVV10 potentials and edges of a bulk crystal in our DFT code, 2 runs (3 to 32 atoms): 7 to 14 s each on 16 vCPUs (AMD EPYC, Intel Xeon).", "HSE06 band edges of a bulk crystal in our DFT code, 2 runs (3 to 32 atoms): 7 to 16 s each on 16 vCPUs (AMD EPYC, Intel Xeon).", "r²SCAN+rVV10 relaxation of a slab in our DFT code, 5 runs (84 to 276 atoms): 163 to 1,651 s each on 16 vCPUs (Intel Xeon).", "r²SCAN+rVV10 single point of a slab in our DFT code, 5 runs (84 to 276 atoms): 130 to 612 s each on 16 vCPUs (Intel Xeon)."]}